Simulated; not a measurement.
{"property": "nucleation of a metal on a surface: a small cluster, flat against heaped", "metal": "Mn", "atoms": 6, "substrate": "Cu(111)", "series": ["Mn clusters on Cu(111), by the number of atoms", "Clusters of 6 atoms on Cu(111), by the metal", "Clusters of 6 Mn atoms, by the substrate"], "slab": "The slab was cut from the bulk crystal, and its lowest 32 atoms are held. Its cell has 64 atoms.", "method": "Plane-wave PAW DFT, with a dipole correction, a 3×3 k-mesh and 0.15 eV of Gaussian smearing, from which the energies are extrapolated to none. r²SCAN+rVV10 (cutoff 510 eV) chose the structures. RPBE (420 eV) and PBEsol (420 eV) relaxed those again wherever they give a value, with no wider search. Each of these has its own lattice constant. In the DFT code each final energy had a search for lower electronic states with collinear spins, which doesn't try every magnetic order. There is no spin–orbit, zero-point or thermal term, and no vibrations were calculated. The free atom is in each method's lowest state, which needn't be the real atom's.", "search": "The learned potentials PET-MAD-S v1.6.0 and PET-OMat-S v1.0.0 (with D3) relaxed 200 random, grown and altered starts, and any that split or came within 4.3 Å of its periodic image was dropped. r²SCAN+rVV10 at 450 eV on a 2×2 k-mesh shifted off Γ began to relax 24 of their low structures, and went on with 8, of which 4 had the full settings. A potential also chose some of the relaxations' steps, but every structure here ends on DFT's own forces (at most 0.06 eV/Å, or 0.08 in the other relaxed methods).", "definitions": "A cluster is heaped if an atom sits on top of others, or stands over 1.2 Å above one and clearly further from the slab, so an upright one counts. Any other is called flat, and can be tilted, puckered or even three-dimensional. Either may be a saddle. One under which a bond of the slab has parted counts apart, as reacted. Reactions, alloying and defects weren't searched for. But for their difference, the energies are of the lower of flat and heaped, and a positive binding is a gain.", "known_errors": "This method missed our own marks against measurements. In r²SCAN+rVV10, dimers' binding on metals had a median error of 47% (0.09 eV; always guessing the measured median gives 34%), too strong in 6 of 14, with the right sign in 10 of 11 changes over 0.1 eV. Lone atoms' binding, nearly all on metals, had a median error of 26% (0.53 eV; always guessing the measured median gives 15%), too strong in 21 of 26, with the right sign in 48 of 62 changes over 0.1 eV. Whether the flat cluster of six is the lower gave the observed wetting in 50 of 59 pairs, and wrongly said 'wets' in 9 and 'does not wet' in 0, while guessing that metals alone are wetted gets 50. No nitride, silica or passivated face was among these. A search of twice the effort from another seed, on 25 random pairs of this sort, ended over 0.1 eV lower for 8 of 129 structures and as much higher for 1 (by at most 1.2 eV, or 11% of that one's binding against free atoms). It found 6 forms that the first hadn't, and missed 3. With a denser mesh (and a metal one layer thicker) or a wider sheet, the binding per atom of 12 clusters of four against free atoms moved by at most 0.09 eV (2%). Heaped less flat moved by at most 0.11 eV (10% of its mean size), but for one case whose new search missed the lowest heap, by 2.0 eV.", "energies_eV": {"heaped less flat, for the whole cluster (positive if flat is lower)": {"r²SCAN+rVV10": 0.77, "RPBE": 0.48, "PBEsol": 0.45}, "binding per atom, against lone adatoms": {"r²SCAN+rVV10": 0.25, "RPBE": 0.35, "PBEsol": 0.45}, "binding of the last atom, against a lone adatom": {"r²SCAN+rVV10": 0.45, "RPBE": 0.61, "PBEsol": 0.69}, "binding per atom, against free atoms": {"r²SCAN+rVV10": 2.95, "RPBE": 2.39, "PBEsol": 3.3}, "binding against two clusters, of 4 and 2 atoms": {"r²SCAN+rVV10": 0.86, "RPBE": 1.1, "PBEsol": 1.3}, "binding against two clusters, of 3 and 3 atoms": {"r²SCAN+rVV10": 0.77, "RPBE": 1.0, "PBEsol": 1.22}}, "agreement_on_the_sign": {"heaped less flat, for the whole cluster (positive if flat is lower)": "all 3 methods agree", "binding per atom, against lone adatoms": "all 3 methods agree"}, "structures_in_r²SCAN+rVV10": {"surface_cell_ang": [[10.07, 0.0], [5.04, 8.72]], "flat": {"shape": "planar", "raised_atoms": 0, "distances_between_neighbours_ang": [2.68, 2.73, 2.73, 2.74, 2.75, 2.75, 2.86, 2.86, 2.87], "each_atom's_nearest_in_the_slab_ang": ["Cu 2.51, Cu 2.53, Cu 2.69", "Cu 2.53, Cu 2.57, Cu 2.65", "Cu 2.56, Cu 2.56, Cu 2.62", "Cu 2.41, Cu 2.57, Cu 2.61", "Cu 2.42, Cu 2.57, Cu 2.60", "Cu 2.44, Cu 2.55, Cu 2.60"], "heights_over_the_clean_slab's_highest_atom_but_H_ang": [2.12, 2.12, 2.14, 2.02, 2.03, 2.04], "largest_move_of_a_slab_atom_but_H_ang": 0.14, "bader_charge_e": 2.04, "atoms'_Hirshfeld_moments_muB": [4.4, 4.4, -4.4, 4.6, -4.6, -4.6], "moment_of_the_cell_muB": -0.2, "work_function_eV": 3.94, "binding_within_the_cluster_lifted_off_and_frozen_eV": 6.1, "binding_of_that_frozen_cluster_to_the_slab_eV": 11.62, "distance_to_its_periodic_image_ang": 4.5, "atoms_from_its_middle_ang": ["Mn -1.45 0.86 0.04", "Mn 1.41 0.77 0.04", "Mn -0.05 -1.48 0.06", "Mn -2.77 -1.69 -0.06", "Mn 2.80 -1.60 -0.05", "Mn 0.06 3.15 -0.04"], "nearest_slab_atoms_ang": ["Cu -3.82 -2.21 -2.17", "Cu 3.82 -2.20 -2.16", "Cu 0.00 4.41 -2.13", "Cu -2.56 -0.01 -2.04", "Cu -1.28 2.23 -2.07", "Cu 2.56 0.01 -2.08", "Cu 1.30 2.22 -2.07", "Cu 1.27 -2.19 -2.02", "Cu -1.27 -2.21 -2.08", "Cu 0.00 0.04 -2.07", "Cu -2.54 -4.33 -1.94", "Cu 5.04 -0.02 -1.97", "Cu 2.53 -4.33 -1.96", "Cu -3.77 2.18 -2.01"]}, "heaped": {"shape": "three-dimensional", "raised_atoms": 1, "distances_between_neighbours_ang": [2.52, 2.58, 2.71, 2.72, 2.72, 2.73, 2.78, 2.91, 2.93, 2.96, 3.21], "each_atom's_nearest_in_the_slab_ang": ["Cu 2.54, Cu 2.55, Cu 2.59", "Cu 2.48, Cu 2.50, Cu 2.65", "Cu 2.43, Cu 2.50, Cu 2.75", "Cu 2.49, Cu 2.57, Cu 2.60", "Cu 4.09", "Cu 2.43, Cu 2.55, Cu 2.60"], "heights_over_the_clean_slab's_highest_atom_but_H_ang": [2.12, 2.06, 2.03, 2.08, 4.03, 2.03], "largest_move_of_a_slab_atom_but_H_ang": 0.14, "bader_charge_e": 1.8, "atoms'_Hirshfeld_moments_muB": [4.5, -4.2, -4.4, 4.5, 4.7, 4.6], "moment_of_the_cell_muB": 9.5, "work_function_eV": 3.52, "binding_within_the_cluster_lifted_off_and_frozen_eV": 6.86, "binding_of_that_frozen_cluster_to_the_slab_eV": 10.09, "distance_to_its_periodic_image_ang": 4.6, "atoms_from_its_middle_ang": ["Mn -1.83 0.47 -0.27", "Mn 0.88 0.78 -0.33", "Mn -0.64 -2.04 -0.36", "Mn 2.05 -1.68 -0.31", "Mn 0.11 -0.60 1.64", "Mn -0.56 3.08 -0.36"], "nearest_slab_atoms_ang": ["Cu -0.55 4.31 -2.46", "Cu -1.87 -2.31 -2.45", "Cu 0.70 2.11 -2.42", "Cu 3.26 -2.30 -2.40", "Cu 0.73 -2.35 -2.42", "Cu 2.00 -0.12 -2.38", "Cu -3.10 -0.13 -2.38", "Cu -1.84 2.06 -2.31", "Cu -0.54 -0.17 -2.37", "Cu -0.57 -4.45 -2.31", "Cu 3.21 2.07 -2.33", "Cu -3.04 4.25 -2.25", "Cu 1.94 4.25 -2.32"]}}, "lone_adatom": {"binding_against_the_free_atom_eV": {"r²SCAN+rVV10": 2.71, "RPBE": 2.04, "PBEsol": 2.85}, "in_r²SCAN+rVV10": {"each_atom's_nearest_in_the_slab_ang": ["Cu 2.47, Cu 2.47, Cu 2.48"], "heights_over_the_clean_slab's_highest_atom_but_H_ang": [1.95], "largest_move_of_a_slab_atom_but_H_ang": 0.04, "bader_charge_e": 0.59, "atoms'_Hirshfeld_moments_muB": [4.9], "moment_of_the_cell_muB": 5.2, "work_function_eV": 4.1}}, "free_atom's_unpaired_electrons": {"r²SCAN+rVV10": 5.0, "RPBE": 5.0, "PBEsol": 5.0}, "clean_slab_in_r²SCAN+rVV10": {"work_function_eV": 4.93}, "other_runs": "Those of the lone adatom, the clean slab and the other references are in this pair's record of two atoms, and each smaller cluster's in its own.", "run_times": ["search for a cluster's structures on the learned potential PET-MAD-S v1.6.0 (70 atoms): 782 s on 8 vCPUs (AMD EPYC).", "search for a cluster's structures on the learned potential PET-OMat-S v1.0.0 (70 atoms): 350 s on 8 vCPUs (AMD EPYC).", "r²SCAN+rVV10 points of a first look at a cluster (first steps chosen on PET-MAD-S v1.6.0, corrected to them), in the DFT code, 11 runs (70 atoms): 349 to 1,364 s each on 8 vCPUs (AMD EPYC, AMD EPYC 9755, Intel Xeon).", "r²SCAN+rVV10 points of a first look at a cluster (first steps chosen on PET-OMat-S v1.0.0, corrected to them), in the DFT code, 13 runs (70 atoms): 232 to 756 s each on 8 vCPUs (AMD EPYC, AMD EPYC 9755, Intel Xeon).", "r²SCAN+rVV10 points that relax a cluster (first steps chosen on PET-OMat-S v1.0.0, corrected to them), in the DFT code, 7 runs (70 atoms): 189 to 1,464 s each on 8 vCPUs (AMD EPYC, AMD EPYC 9755).", "r²SCAN+rVV10 points that relax a cluster, with the search for lower states (first steps chosen on PET-OMat-S v1.0.0, corrected to them), in the DFT code, 4 runs (70 atoms): 1,067 to 3,357 s each on 16 vCPUs (AMD EPYC, Intel Xeon).", "RPBE points that relax a cluster, with the search for lower states (first steps chosen on PET-OMat-S v1.0.0, corrected to them), in the DFT code, 2 runs (70 atoms): 1,881 to 1,968 s each on 16 vCPUs (Intel Xeon, Intel Xeon 6975P-C).", "PBEsol points that relax a cluster, with the search for lower states (first steps chosen on PET-OMat-S v1.0.0, corrected to them), in the DFT code, 2 runs (70 atoms): 1,419 to 1,850 s each on 16 vCPUs (Intel Xeon).", "r²SCAN+rVV10 single points of a cluster lifted off its slab, with the search for lower states, in the DFT code, 2 runs (6 atoms): 614 to 646 s each on 8 vCPUs (AMD EPYC 9755, Intel Xeon)."]}